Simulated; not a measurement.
{"series": "Thermal ALD on HfN(100) with N2H4", "what_changes": "the metal's precursor", "about": "These values are gathered from the members' own records, and the series may have further members that aren't given here. A pair of members is compared in the methods that have both. The methods disagree on it if two put it in opposite orders, each by more than any stated margin, and it's otherwise too close to tell if one is within that margin. Signs are counted likewise. A percentage is null where the mean size is within the margin. Agreement between methods doesn't show that they're right.", "quantities": [{"quantity": "the lowest temperature at which the precursor by itself goes on depositing its metal, or a carbide, nitride, oxide or phosphide of it, in K", "methods_and_checks": ["Our own mean-field simulations of thermal ALD on one face of the film, every 25 °C from 50 to 650 °C, with rate constants from plane-wave DFT: rev-vdW-DF2's structures and vibrations, and each functional's single points. Doses are 10 Pa of the precursor for 2 s and 100 Pa of each co-reactant for 10 s. optB88-vdW is close kin to rev-vdW-DF2, and RPBE has no dispersion, which can give a molecule a false barrier to landing. The model has only the film's own surface and buries free carbon only where a quantity says so, so it can miss the decomposition that ends a real window. It assumes that by-products never return, so that an uphill cycle can run, that a dose of Si or B limits itself, and that just one layer of a compound film can react in a cycle, and mixes freely. It also assumes that H and a co-reactant's own species don't crowd the precursor's, though in DFT's layers they do. Many windows rest on that, so a note gives rev-vdW-DF2's value with shared crowding where it differs. Each cycle has its own list of steps, whose choice can change a carbon-bearing precursor's growth hundreds of times, and decide whether there is any. A full layer can jam, since a step's products need their whole size in it, which can give a false lack of growth. Growth can be very sensitive to those sizes: making one residue 7% smaller cut one cycle's a hundredfold, and giving fragments that differ only in H their own sizes, in place of one, moved some onsets by over 200 K, in several functionals alike. Growth counts as the film's where it's near its composition, the precursor doesn't go on depositing with its residues, and no one foreign solid stays favoured, with over one atom a nm² of its foreign elements on the face, through all the doses (in unlimited growth, the precursor's) of the last cycle, or of most of the last ones where they swing. One usually is after some dose, so a real film may be impure. Growth doesn't count as self-limited where a longer dose of the precursor, or of a co-reactant with Al or Zn, was found to raise the deposit steeply, to several layers. All four functionals put every checked deposition from a halide, a carbonyl or RuO4 too far uphill, by about half of its enthalpy's mean size, so a lack of growth, or etching, may be false even where they agree. This model missed our pass mark against published processes (70% of each outcome right, and temperatures within 50 K, better than guessing their median and 75% in order). So did an earlier version, whose cases guided its changes. It ran at its own doses, on flat faces, and is fitted to no case, but wasn't built blind to any. Growth counted, self-limited or not, at any temperature that the paper tried, unless one foreign solid stayed favoured. The figures are rev-vdW-DF2's. Its new cases are too few for a pass. Of 6 processes that grew the metal, it grew it in 3, but all of those are just old cases with one more dose. In 6 that grew an oxide or a nitride, it grew no metal, but nothing else either. For 7 precursors, its temperatures of decomposition were a mean 219 K from the published ones (42% of the absolute temperature; +162 K with its sign), or 120 K (23%; +40 K) if their carbon can become graphite, against 85 K for guessing their median. Many of the published ones are only upper bounds, and one is disputed. On the old cases, which are no test of the changes, it grew the metal in 19 of the 24 that did (RPBE in 4, and rev-vdW-DF2 in 2 if every adsorbate crowds every other), and wrongly in 3 of the 11 that didn't. It was off by 78 K (16%; +58 K) in 18 lowest reported temperatures of growth, against 47 K for guessing, and by 267 K (50%; +255 K) in 8 of decomposition, or 126 K (24%; +37 K) with graphite, against 86 K. Temperatures outside 50 to 650 °C count as those ends, and without graphite 9 of the 15 precursors didn't decompose below 650 °C. Most of the processes that grew the metal burn the ligands of Ru, Rh or Ir, and none confirms the model's growth from a chloride, or of a silicide or an aluminide. The model also missed our pass mark on published processes for Co, Cu, Ni, Pt, W and four nitrides, with no silicide or aluminide among them. They were listed beforehand, but the model was then changed after runs on closely related cycles, and a few weren't calculated. In rev-vdW-DF2 it grew the metal in 13 of 15 that did (7 if every adsorbate crowds every other, and 4 in RPBE), though two of those were only a Cu precursor's own decomposition. The count stayed at 13 until more of nitrogen's steps were added, which made it 14, but that came after these results had been seen, so the gain is no test. It grew the metal in just 2 of 12 more that had been set aside as poorer tests. It grew a conducting nitride in 2 of 10 that did, and only from 450 °C. Of 28 that gave an oxide, another nitride or nothing, it wrongly grew the conductor in 11 (4 with that crowding), and nothing in 14. With O₂ or O₃ as the only co-reactant, all 12 processes of Co, Cu, Ni and W really gave oxides, but it gave the metal in 7. It was off by a mean 122 K (23% of the absolute temperature; +89 K with its sign) in 11 lowest reported temperatures of growth, most of all on the nitrides, against 79 K for guessing their median. In 11 temperatures of decomposition, many only bounds and none on Cu or Ni, it was off by 264 K (51%; +264 K), or 135 K (26%; +84 K) with graphite, against 66 K. Those figures count as 650 °C the 2 that didn't grow below that, and the 7 that didn't decompose (1 with graphite)."], "members": [{"member": "Hf(CH3)2Cp2", "note": "No temperature can be given in r²SCAN+rVV10 and RPBE. With shared crowding, 848 K. On a nitride the model has only some of the states through which a real cycle may run, and the metal has to lose its halogens and organic ligands before it joins the film. That can decide the outcome, so a lack of growth may be false. Any metal from the precursor by itself grows at this compound face's rates, though it would soon cover the face, so such growth may be false. The precursor's carbon has no sink in the model's main runs, so any that stays shuts the face, and limits the growth by assumption. A lack of deposition by the precursor alone, or a window's upper end, is therefore no sign that it's stable. In the other limit, if its carbon can also become graphite with no barrier, which may be too easy, the precursor alone first goes on depositing at 550 °C in rev-vdW-DF2. Only bare C atoms and chains become graphite, so any other fragments can jam the face, and delay that by over 100 K.", "rev-vdW-DF2": 873.0, "optB88-vdW": 898.0}, {"member": "Hf(CH3O)(MeCp)2(CH3)", "note": "No temperature can be given in RPBE. With shared crowding, 623 K. On a nitride the model has only some of the states through which a real cycle may run, and the metal has to lose its halogens and organic ligands before it joins the film. That can decide the outcome, so a lack of growth may be false. Any metal from the precursor by itself grows at this compound face's rates, though it would soon cover the face, so such growth may be false. As the precursor lands, a ligand already lets go of much of its hold on the metal, so its binding includes that, and its first barriers aren't those of the whole molecule. Whether a search finds such a form is partly chance, and can make similar precursors' binding differ by over 2 eV. The precursor's carbon has no sink in the model's main runs, so any that stays shuts the face, and limits the growth by assumption. A lack of deposition by the precursor alone, or a window's upper end, is therefore no sign that it's stable. In the other limit, if its carbon can also become graphite with no barrier, which may be too easy, the precursor alone first goes on depositing at 325 °C in rev-vdW-DF2. Only bare C atoms and chains become graphite, so any other fragments can jam the face, and delay that by over 100 K.", "rev-vdW-DF2": 598.0, "r²SCAN+rVV10": 648.0, "optB88-vdW": 598.0}, {"member": "Hf(N(CH3)2)3Cp", "note": "No temperature can be given in RPBE. With shared crowding, 773 K. On a nitride the model has only some of the states through which a real cycle may run, and the metal has to lose its halogens and organic ligands before it joins the film. That can decide the outcome, so a lack of growth may be false. What the precursor deposits by itself may be the film, or a solid that would soon cover the face, though it grows at this face's rates. The precursor's carbon has no sink in the model's main runs, so any that stays shuts the face, and limits the growth by assumption. A lack of deposition by the precursor alone, or a window's upper end, is therefore no sign that it's stable. In the other limit, if its carbon can also become graphite with no barrier, which may be too easy, the precursor alone first goes on depositing at 500 °C in rev-vdW-DF2. Only bare C atoms and chains become graphite, so any other fragments can jam the face, and delay that by over 100 K. Near or below the simulated amounts of NH2*, DFT's layers rebuild the face or react, so their saturation is unsure, and a real face may go on reacting.", "rev-vdW-DF2": 823.0, "r²SCAN+rVV10": 848.0, "optB88-vdW": 798.0}, {"member": "Hf(N(CH3)2)4", "note": "No temperature can be given in RPBE. On a nitride the model has only some of the states through which a real cycle may run, and the metal has to lose its halogens and organic ligands before it joins the film. That can decide the outcome, so a lack of growth may be false. What the precursor deposits by itself may be the film, or a solid that would soon cover the face, though it grows at this face's rates. The precursor's carbon has no sink in the model's main runs, so any that stays shuts the face, and limits the growth by assumption. A lack of deposition by the precursor alone, or a window's upper end, is therefore no sign that it's stable. In the other limit, if its carbon can also become graphite with no barrier, which may be too easy, the precursor alone first goes on depositing at 350 °C in rev-vdW-DF2. Only bare C atoms and chains become graphite, so any other fragments can jam the face, and delay that by over 100 K. Near or below the simulated amounts of NH2*, DFT's layers rebuild the face or react, so their saturation is unsure, and a real face may go on reacting.", "rev-vdW-DF2": 623.0, "r²SCAN+rVV10": 648.0, "optB88-vdW": 598.0}, {"member": "HfBr4", "note": "None up to 923 K in rev-vdW-DF2, r²SCAN+rVV10, optB88-vdW and RPBE. On a nitride the model has only some of the states through which a real cycle may run, and the metal has to lose its halogens and organic ligands before it joins the film. That can decide the outcome, so a lack of growth may be false."}, {"member": "HfCl4", "note": "None up to 923 K in rev-vdW-DF2, r²SCAN+rVV10, optB88-vdW and RPBE. On a nitride the model has only some of the states through which a real cycle may run, and the metal has to lose its halogens and organic ligands before it joins the film. That can decide the outcome, so a lack of growth may be false."}, {"member": "HfCp2Cl2", "note": "No temperature can be given in r²SCAN+rVV10 and RPBE. With shared crowding, 848 K. On a nitride the model has only some of the states through which a real cycle may run, and the metal has to lose its halogens and organic ligands before it joins the film. That can decide the outcome, so a lack of growth may be false. Any metal from the precursor by itself grows at this compound face's rates, though it would soon cover the face, so such growth may be false. The precursor's carbon has no sink in the model's main runs, so any that stays shuts the face, and limits the growth by assumption. A lack of deposition by the precursor alone, or a window's upper end, is therefore no sign that it's stable. In the other limit, if its carbon can also become graphite with no barrier, which may be too easy, the precursor alone first goes on depositing at 525 °C in rev-vdW-DF2. Only bare C atoms and chains become graphite, so any other fragments can jam the face, and delay that by over 100 K.", "rev-vdW-DF2": 873.0, "optB88-vdW": 923.0}, {"member": "HfCpCl3", "note": "On a nitride the model has only some of the states through which a real cycle may run, and the metal has to lose its halogens and organic ligands before it joins the film. That can decide the outcome, so a lack of growth may be false. Any metal from the precursor by itself grows at this compound face's rates, though it would soon cover the face, so such growth may be false. The precursor's carbon has no sink in the model's main runs, so any that stays shuts the face, and limits the growth by assumption. A lack of deposition by the precursor alone, or a window's upper end, is therefore no sign that it's stable. In the other limit, if its carbon can also become graphite with no barrier, which may be too easy, the precursor alone first goes on depositing at 575 °C in rev-vdW-DF2. Only bare C atoms and chains become graphite, so any other fragments can jam the face, and delay that by over 100 K.", "rev-vdW-DF2": 873.0, "r²SCAN+rVV10": 923.0, "optB88-vdW": 848.0, "RPBE": 848.0}, {"member": "HfF4", "note": "None up to 923 K in rev-vdW-DF2, r²SCAN+rVV10, optB88-vdW and RPBE. On a nitride the model has only some of the states through which a real cycle may run, and the metal has to lose its halogens and organic ligands before it joins the film. That can decide the outcome, so a lack of growth may be false. In rev-vdW-DF2 HfF4's dose is over 10,000 times its vapour pressure at 50 to 225 °C, so it would probably just condense there. The model doesn't let it, so any growth there may be false."}, {"member": "HfI4", "note": "None up to 923 K in rev-vdW-DF2, r²SCAN+rVV10, optB88-vdW and RPBE. On a nitride the model has only some of the states through which a real cycle may run, and the metal has to lose its halogens and organic ligands before it joins the film. That can decide the outcome, so a lack of growth may be false."}], "agreement": {"margin": 25.0, "all methods but RPBE": {"on_each_member's_sign": {"agree": 6, "disagree": 0}, "on_each_pair's_order": {"agree": 11, "disagree": 0, "too_close_to_tell": 4}}, "all methods": {"on_each_member's_sign": {"agree": 6, "disagree": 0}, "on_each_pair's_order": {"agree": 11, "disagree": 0, "too_close_to_tell": 4}}, "optB88-vdW against rev-vdW-DF2": {"on_each_member's_sign": {"agree": 6, "disagree": 0}, "on_each_pair's_order": {"agree": 11, "disagree": 0, "too_close_to_tell": 4}, "mean_difference": 0.0, "mean_absolute_difference_as_percent_of_the_mean_size": 3.2, "mean_absolute_difference_in_changes_between_members_as_percent_of_their_mean_size": 25.3}, "r²SCAN+rVV10 against rev-vdW-DF2": {"on_each_member's_sign": {"agree": 4, "disagree": 0}, "on_each_pair's_order": {"agree": 5, "disagree": 0, "too_close_to_tell": 1}, "mean_difference": 37.5, "mean_absolute_difference_as_percent_of_the_mean_size": 5.1, "mean_absolute_difference_in_changes_between_members_as_percent_of_their_mean_size": 9.8}}}, {"quantity": "the lowest temperature at which one dose of the precursor by itself leaves a C atom a nm² in broken ligands, in K", "methods_and_checks": ["Our own mean-field simulations of thermal ALD on one face of the film, every 25 °C from 50 to 650 °C, with rate constants from plane-wave DFT: rev-vdW-DF2's structures and vibrations, and each functional's single points. Doses are 10 Pa of the precursor for 2 s and 100 Pa of each co-reactant for 10 s. optB88-vdW is close kin to rev-vdW-DF2, and RPBE has no dispersion, which can give a molecule a false barrier to landing. The model has only the film's own surface and buries free carbon only where a quantity says so, so it can miss the decomposition that ends a real window. It assumes that by-products never return, so that an uphill cycle can run, that a dose of Si or B limits itself, and that just one layer of a compound film can react in a cycle, and mixes freely. It also assumes that H and a co-reactant's own species don't crowd the precursor's, though in DFT's layers they do. Many windows rest on that, so a note gives rev-vdW-DF2's value with shared crowding where it differs. Each cycle has its own list of steps, whose choice can change a carbon-bearing precursor's growth hundreds of times, and decide whether there is any. A full layer can jam, since a step's products need their whole size in it, which can give a false lack of growth. Growth can be very sensitive to those sizes: making one residue 7% smaller cut one cycle's a hundredfold, and giving fragments that differ only in H their own sizes, in place of one, moved some onsets by over 200 K, in several functionals alike. Growth counts as the film's where it's near its composition, the precursor doesn't go on depositing with its residues, and no one foreign solid stays favoured, with over one atom a nm² of its foreign elements on the face, through all the doses (in unlimited growth, the precursor's) of the last cycle, or of most of the last ones where they swing. One usually is after some dose, so a real film may be impure. Growth doesn't count as self-limited where a longer dose of the precursor, or of a co-reactant with Al or Zn, was found to raise the deposit steeply, to several layers. All four functionals put every checked deposition from a halide, a carbonyl or RuO4 too far uphill, by about half of its enthalpy's mean size, so a lack of growth, or etching, may be false even where they agree. This model missed our pass mark against published processes (70% of each outcome right, and temperatures within 50 K, better than guessing their median and 75% in order). So did an earlier version, whose cases guided its changes. It ran at its own doses, on flat faces, and is fitted to no case, but wasn't built blind to any. Growth counted, self-limited or not, at any temperature that the paper tried, unless one foreign solid stayed favoured. The figures are rev-vdW-DF2's. Its new cases are too few for a pass. Of 6 processes that grew the metal, it grew it in 3, but all of those are just old cases with one more dose. In 6 that grew an oxide or a nitride, it grew no metal, but nothing else either. For 7 precursors, its temperatures of decomposition were a mean 219 K from the published ones (42% of the absolute temperature; +162 K with its sign), or 120 K (23%; +40 K) if their carbon can become graphite, against 85 K for guessing their median. Many of the published ones are only upper bounds, and one is disputed. On the old cases, which are no test of the changes, it grew the metal in 19 of the 24 that did (RPBE in 4, and rev-vdW-DF2 in 2 if every adsorbate crowds every other), and wrongly in 3 of the 11 that didn't. It was off by 78 K (16%; +58 K) in 18 lowest reported temperatures of growth, against 47 K for guessing, and by 267 K (50%; +255 K) in 8 of decomposition, or 126 K (24%; +37 K) with graphite, against 86 K. Temperatures outside 50 to 650 °C count as those ends, and without graphite 9 of the 15 precursors didn't decompose below 650 °C. Most of the processes that grew the metal burn the ligands of Ru, Rh or Ir, and none confirms the model's growth from a chloride, or of a silicide or an aluminide. The model also missed our pass mark on published processes for Co, Cu, Ni, Pt, W and four nitrides, with no silicide or aluminide among them. They were listed beforehand, but the model was then changed after runs on closely related cycles, and a few weren't calculated. In rev-vdW-DF2 it grew the metal in 13 of 15 that did (7 if every adsorbate crowds every other, and 4 in RPBE), though two of those were only a Cu precursor's own decomposition. The count stayed at 13 until more of nitrogen's steps were added, which made it 14, but that came after these results had been seen, so the gain is no test. It grew the metal in just 2 of 12 more that had been set aside as poorer tests. It grew a conducting nitride in 2 of 10 that did, and only from 450 °C. Of 28 that gave an oxide, another nitride or nothing, it wrongly grew the conductor in 11 (4 with that crowding), and nothing in 14. With O₂ or O₃ as the only co-reactant, all 12 processes of Co, Cu, Ni and W really gave oxides, but it gave the metal in 7. It was off by a mean 122 K (23% of the absolute temperature; +89 K with its sign) in 11 lowest reported temperatures of growth, most of all on the nitrides, against 79 K for guessing their median. In 11 temperatures of decomposition, many only bounds and none on Cu or Ni, it was off by 264 K (51%; +264 K), or 135 K (26%; +84 K) with graphite, against 66 K. Those figures count as 650 °C the 2 that didn't grow below that, and the 7 that didn't decompose (1 with graphite)."], "members": [{"member": "Hf(CH3)2Cp2", "note": "None up to 923 K in RPBE. Perhaps lower in rev-vdW-DF2, r²SCAN+rVV10 and optB88-vdW. On a nitride the model has only some of the states through which a real cycle may run, and the metal has to lose its halogens and organic ligands before it joins the film. That can decide the outcome, so a lack of growth may be false. Any metal from the precursor by itself grows at this compound face's rates, though it would soon cover the face, so such growth may be false. The precursor's carbon has no sink in the model's main runs, so any that stays shuts the face, and limits the growth by assumption. A lack of deposition by the precursor alone, or a window's upper end, is therefore no sign that it's stable. In the other limit, if its carbon can also become graphite with no barrier, which may be too easy, the precursor alone first goes on depositing at 550 °C in rev-vdW-DF2. Only bare C atoms and chains become graphite, so any other fragments can jam the face, and delay that by over 100 K.", "rev-vdW-DF2": 323.0, "r²SCAN+rVV10": 323.0, "optB88-vdW": 323.0}, {"member": "Hf(CH3O)(MeCp)2(CH3)", "note": "None up to 923 K in RPBE. With shared crowding, 398 K. On a nitride the model has only some of the states through which a real cycle may run, and the metal has to lose its halogens and organic ligands before it joins the film. That can decide the outcome, so a lack of growth may be false. Any metal from the precursor by itself grows at this compound face's rates, though it would soon cover the face, so such growth may be false. As the precursor lands, a ligand already lets go of much of its hold on the metal, so its binding includes that, and its first barriers aren't those of the whole molecule. Whether a search finds such a form is partly chance, and can make similar precursors' binding differ by over 2 eV. The precursor's carbon has no sink in the model's main runs, so any that stays shuts the face, and limits the growth by assumption. A lack of deposition by the precursor alone, or a window's upper end, is therefore no sign that it's stable. In the other limit, if its carbon can also become graphite with no barrier, which may be too easy, the precursor alone first goes on depositing at 325 °C in rev-vdW-DF2. Only bare C atoms and chains become graphite, so any other fragments can jam the face, and delay that by over 100 K.", "rev-vdW-DF2": 373.0, "r²SCAN+rVV10": 348.0, "optB88-vdW": 348.0}, {"member": "Hf(N(CH3)2)3Cp", "note": "None up to 923 K in RPBE. Perhaps lower in rev-vdW-DF2, r²SCAN+rVV10 and optB88-vdW. With shared crowding, 548 K. On a nitride the model has only some of the states through which a real cycle may run, and the metal has to lose its halogens and organic ligands before it joins the film. That can decide the outcome, so a lack of growth may be false. What the precursor deposits by itself may be the film, or a solid that would soon cover the face, though it grows at this face's rates. The precursor's carbon has no sink in the model's main runs, so any that stays shuts the face, and limits the growth by assumption. A lack of deposition by the precursor alone, or a window's upper end, is therefore no sign that it's stable. In the other limit, if its carbon can also become graphite with no barrier, which may be too easy, the precursor alone first goes on depositing at 500 °C in rev-vdW-DF2. Only bare C atoms and chains become graphite, so any other fragments can jam the face, and delay that by over 100 K. Near or below the simulated amounts of NH2*, DFT's layers rebuild the face or react, so their saturation is unsure, and a real face may go on reacting.", "rev-vdW-DF2": 323.0, "r²SCAN+rVV10": 323.0, "optB88-vdW": 323.0}, {"member": "Hf(N(CH3)2)4", "note": "None up to 923 K in RPBE. Perhaps lower in rev-vdW-DF2, r²SCAN+rVV10 and optB88-vdW. On a nitride the model has only some of the states through which a real cycle may run, and the metal has to lose its halogens and organic ligands before it joins the film. That can decide the outcome, so a lack of growth may be false. What the precursor deposits by itself may be the film, or a solid that would soon cover the face, though it grows at this face's rates. The precursor's carbon has no sink in the model's main runs, so any that stays shuts the face, and limits the growth by assumption. A lack of deposition by the precursor alone, or a window's upper end, is therefore no sign that it's stable. In the other limit, if its carbon can also become graphite with no barrier, which may be too easy, the precursor alone first goes on depositing at 350 °C in rev-vdW-DF2. Only bare C atoms and chains become graphite, so any other fragments can jam the face, and delay that by over 100 K. Near or below the simulated amounts of NH2*, DFT's layers rebuild the face or react, so their saturation is unsure, and a real face may go on reacting.", "rev-vdW-DF2": 323.0, "r²SCAN+rVV10": 323.0, "optB88-vdW": 323.0}, {"member": "HfCp2Cl2", "note": "Perhaps lower in rev-vdW-DF2, r²SCAN+rVV10 and optB88-vdW. On a nitride the model has only some of the states through which a real cycle may run, and the metal has to lose its halogens and organic ligands before it joins the film. That can decide the outcome, so a lack of growth may be false. Any metal from the precursor by itself grows at this compound face's rates, though it would soon cover the face, so such growth may be false. The precursor's carbon has no sink in the model's main runs, so any that stays shuts the face, and limits the growth by assumption. A lack of deposition by the precursor alone, or a window's upper end, is therefore no sign that it's stable. In the other limit, if its carbon can also become graphite with no barrier, which may be too easy, the precursor alone first goes on depositing at 525 °C in rev-vdW-DF2. Only bare C atoms and chains become graphite, so any other fragments can jam the face, and delay that by over 100 K.", "rev-vdW-DF2": 323.0, "r²SCAN+rVV10": 323.0, "optB88-vdW": 323.0, "RPBE": 523.0}, {"member": "HfCpCl3", "note": "Perhaps lower in rev-vdW-DF2, r²SCAN+rVV10 and optB88-vdW. On a nitride the model has only some of the states through which a real cycle may run, and the metal has to lose its halogens and organic ligands before it joins the film. That can decide the outcome, so a lack of growth may be false. Any metal from the precursor by itself grows at this compound face's rates, though it would soon cover the face, so such growth may be false. The precursor's carbon has no sink in the model's main runs, so any that stays shuts the face, and limits the growth by assumption. A lack of deposition by the precursor alone, or a window's upper end, is therefore no sign that it's stable. In the other limit, if its carbon can also become graphite with no barrier, which may be too easy, the precursor alone first goes on depositing at 575 °C in rev-vdW-DF2. Only bare C atoms and chains become graphite, so any other fragments can jam the face, and delay that by over 100 K.", "rev-vdW-DF2": 323.0, "r²SCAN+rVV10": 323.0, "optB88-vdW": 323.0, "RPBE": 573.0}], "agreement": {"margin": 25.0, "all methods but RPBE": {"on_each_member's_sign": {"agree": 6, "disagree": 0}, "on_each_pair's_order": {"agree": 0, "disagree": 0, "too_close_to_tell": 15}}, "all methods": {"on_each_member's_sign": {"agree": 6, "disagree": 0}, "on_each_pair's_order": {"agree": 0, "disagree": 0, "too_close_to_tell": 15}}, "r²SCAN+rVV10 against rev-vdW-DF2": {"on_each_member's_sign": {"agree": 6, "disagree": 0}, "on_each_pair's_order": {"agree": 0, "disagree": 0, "too_close_to_tell": 15}, "mean_difference": -4.17, "mean_absolute_difference_as_percent_of_the_mean_size": 1.3, "mean_absolute_difference_in_changes_between_members_as_percent_of_their_mean_size": null}, "optB88-vdW against rev-vdW-DF2": {"on_each_member's_sign": {"agree": 6, "disagree": 0}, "on_each_pair's_order": {"agree": 0, "disagree": 0, "too_close_to_tell": 15}, "mean_difference": -4.17, "mean_absolute_difference_as_percent_of_the_mean_size": 1.3, "mean_absolute_difference_in_changes_between_members_as_percent_of_their_mean_size": null}, "RPBE against rev-vdW-DF2": {"on_each_member's_sign": {"agree": 2, "disagree": 0}, "on_each_pair's_order": {"agree": 0, "disagree": 0, "too_close_to_tell": 1}, "mean_difference": 225.0, "mean_absolute_difference_as_percent_of_the_mean_size": 69.7, "mean_absolute_difference_in_changes_between_members_as_percent_of_their_mean_size": null}}}, {"quantity": "the lowest temperature at which the precursor by itself goes on depositing if its carbon can also become graphite with no barrier, in K", "methods_and_checks": ["Our own mean-field simulations of thermal ALD on one face of the film, every 25 °C from 50 to 650 °C, with rate constants from plane-wave DFT: rev-vdW-DF2's structures and vibrations, and each functional's single points. Doses are 10 Pa of the precursor for 2 s and 100 Pa of each co-reactant for 10 s. optB88-vdW is close kin to rev-vdW-DF2, and RPBE has no dispersion, which can give a molecule a false barrier to landing. The model has only the film's own surface and buries free carbon only where a quantity says so, so it can miss the decomposition that ends a real window. It assumes that by-products never return, so that an uphill cycle can run, that a dose of Si or B limits itself, and that just one layer of a compound film can react in a cycle, and mixes freely. It also assumes that H and a co-reactant's own species don't crowd the precursor's, though in DFT's layers they do. Many windows rest on that, so a note gives rev-vdW-DF2's value with shared crowding where it differs. Each cycle has its own list of steps, whose choice can change a carbon-bearing precursor's growth hundreds of times, and decide whether there is any. A full layer can jam, since a step's products need their whole size in it, which can give a false lack of growth. Growth can be very sensitive to those sizes: making one residue 7% smaller cut one cycle's a hundredfold, and giving fragments that differ only in H their own sizes, in place of one, moved some onsets by over 200 K, in several functionals alike. Growth counts as the film's where it's near its composition, the precursor doesn't go on depositing with its residues, and no one foreign solid stays favoured, with over one atom a nm² of its foreign elements on the face, through all the doses (in unlimited growth, the precursor's) of the last cycle, or of most of the last ones where they swing. One usually is after some dose, so a real film may be impure. Growth doesn't count as self-limited where a longer dose of the precursor, or of a co-reactant with Al or Zn, was found to raise the deposit steeply, to several layers. All four functionals put every checked deposition from a halide, a carbonyl or RuO4 too far uphill, by about half of its enthalpy's mean size, so a lack of growth, or etching, may be false even where they agree. This model missed our pass mark against published processes (70% of each outcome right, and temperatures within 50 K, better than guessing their median and 75% in order). So did an earlier version, whose cases guided its changes. It ran at its own doses, on flat faces, and is fitted to no case, but wasn't built blind to any. Growth counted, self-limited or not, at any temperature that the paper tried, unless one foreign solid stayed favoured. The figures are rev-vdW-DF2's. Its new cases are too few for a pass. Of 6 processes that grew the metal, it grew it in 3, but all of those are just old cases with one more dose. In 6 that grew an oxide or a nitride, it grew no metal, but nothing else either. For 7 precursors, its temperatures of decomposition were a mean 219 K from the published ones (42% of the absolute temperature; +162 K with its sign), or 120 K (23%; +40 K) if their carbon can become graphite, against 85 K for guessing their median. Many of the published ones are only upper bounds, and one is disputed. On the old cases, which are no test of the changes, it grew the metal in 19 of the 24 that did (RPBE in 4, and rev-vdW-DF2 in 2 if every adsorbate crowds every other), and wrongly in 3 of the 11 that didn't. It was off by 78 K (16%; +58 K) in 18 lowest reported temperatures of growth, against 47 K for guessing, and by 267 K (50%; +255 K) in 8 of decomposition, or 126 K (24%; +37 K) with graphite, against 86 K. Temperatures outside 50 to 650 °C count as those ends, and without graphite 9 of the 15 precursors didn't decompose below 650 °C. Most of the processes that grew the metal burn the ligands of Ru, Rh or Ir, and none confirms the model's growth from a chloride, or of a silicide or an aluminide. The model also missed our pass mark on published processes for Co, Cu, Ni, Pt, W and four nitrides, with no silicide or aluminide among them. They were listed beforehand, but the model was then changed after runs on closely related cycles, and a few weren't calculated. In rev-vdW-DF2 it grew the metal in 13 of 15 that did (7 if every adsorbate crowds every other, and 4 in RPBE), though two of those were only a Cu precursor's own decomposition. The count stayed at 13 until more of nitrogen's steps were added, which made it 14, but that came after these results had been seen, so the gain is no test. It grew the metal in just 2 of 12 more that had been set aside as poorer tests. It grew a conducting nitride in 2 of 10 that did, and only from 450 °C. Of 28 that gave an oxide, another nitride or nothing, it wrongly grew the conductor in 11 (4 with that crowding), and nothing in 14. With O₂ or O₃ as the only co-reactant, all 12 processes of Co, Cu, Ni and W really gave oxides, but it gave the metal in 7. It was off by a mean 122 K (23% of the absolute temperature; +89 K with its sign) in 11 lowest reported temperatures of growth, most of all on the nitrides, against 79 K for guessing their median. In 11 temperatures of decomposition, many only bounds and none on Cu or Ni, it was off by 264 K (51%; +264 K), or 135 K (26%; +84 K) with graphite, against 66 K. Those figures count as 650 °C the 2 that didn't grow below that, and the 7 that didn't decompose (1 with graphite)."], "members": [{"member": "Hf(CH3)2Cp2", "note": "No temperature can be given in RPBE. On a nitride the model has only some of the states through which a real cycle may run, and the metal has to lose its halogens and organic ligands before it joins the film. That can decide the outcome, so a lack of growth may be false. Any metal from the precursor by itself grows at this compound face's rates, though it would soon cover the face, so such growth may be false. The precursor's carbon has no sink in the model's main runs, so any that stays shuts the face, and limits the growth by assumption. A lack of deposition by the precursor alone, or a window's upper end, is therefore no sign that it's stable. In the other limit, if its carbon can also become graphite with no barrier, which may be too easy, the precursor alone first goes on depositing at 550 °C in rev-vdW-DF2. Only bare C atoms and chains become graphite, so any other fragments can jam the face, and delay that by over 100 K.", "rev-vdW-DF2": 823.0, "r²SCAN+rVV10": 873.0, "optB88-vdW": 823.0}, {"member": "Hf(CH3O)(MeCp)2(CH3)", "note": "No temperature can be given in RPBE. With shared crowding, 623 K. On a nitride the model has only some of the states through which a real cycle may run, and the metal has to lose its halogens and organic ligands before it joins the film. That can decide the outcome, so a lack of growth may be false. Any metal from the precursor by itself grows at this compound face's rates, though it would soon cover the face, so such growth may be false. As the precursor lands, a ligand already lets go of much of its hold on the metal, so its binding includes that, and its first barriers aren't those of the whole molecule. Whether a search finds such a form is partly chance, and can make similar precursors' binding differ by over 2 eV. The precursor's carbon has no sink in the model's main runs, so any that stays shuts the face, and limits the growth by assumption. A lack of deposition by the precursor alone, or a window's upper end, is therefore no sign that it's stable. In the other limit, if its carbon can also become graphite with no barrier, which may be too easy, the precursor alone first goes on depositing at 325 °C in rev-vdW-DF2. Only bare C atoms and chains become graphite, so any other fragments can jam the face, and delay that by over 100 K.", "rev-vdW-DF2": 598.0, "r²SCAN+rVV10": 648.0, "optB88-vdW": 598.0}, {"member": "Hf(N(CH3)2)3Cp", "note": "No temperature can be given in RPBE. On a nitride the model has only some of the states through which a real cycle may run, and the metal has to lose its halogens and organic ligands before it joins the film. That can decide the outcome, so a lack of growth may be false. What the precursor deposits by itself may be the film, or a solid that would soon cover the face, though it grows at this face's rates. The precursor's carbon has no sink in the model's main runs, so any that stays shuts the face, and limits the growth by assumption. A lack of deposition by the precursor alone, or a window's upper end, is therefore no sign that it's stable. In the other limit, if its carbon can also become graphite with no barrier, which may be too easy, the precursor alone first goes on depositing at 500 °C in rev-vdW-DF2. Only bare C atoms and chains become graphite, so any other fragments can jam the face, and delay that by over 100 K. Near or below the simulated amounts of NH2*, DFT's layers rebuild the face or react, so their saturation is unsure, and a real face may go on reacting.", "rev-vdW-DF2": 773.0, "r²SCAN+rVV10": 773.0, "optB88-vdW": 748.0}, {"member": "Hf(N(CH3)2)4", "note": "No temperature can be given in RPBE. On a nitride the model has only some of the states through which a real cycle may run, and the metal has to lose its halogens and organic ligands before it joins the film. That can decide the outcome, so a lack of growth may be false. What the precursor deposits by itself may be the film, or a solid that would soon cover the face, though it grows at this face's rates. The precursor's carbon has no sink in the model's main runs, so any that stays shuts the face, and limits the growth by assumption. A lack of deposition by the precursor alone, or a window's upper end, is therefore no sign that it's stable. In the other limit, if its carbon can also become graphite with no barrier, which may be too easy, the precursor alone first goes on depositing at 350 °C in rev-vdW-DF2. Only bare C atoms and chains become graphite, so any other fragments can jam the face, and delay that by over 100 K. Near or below the simulated amounts of NH2*, DFT's layers rebuild the face or react, so their saturation is unsure, and a real face may go on reacting.", "rev-vdW-DF2": 623.0, "r²SCAN+rVV10": 648.0, "optB88-vdW": 598.0}, {"member": "HfCp2Cl2", "note": "No temperature can be given in RPBE. On a nitride the model has only some of the states through which a real cycle may run, and the metal has to lose its halogens and organic ligands before it joins the film. That can decide the outcome, so a lack of growth may be false. Any metal from the precursor by itself grows at this compound face's rates, though it would soon cover the face, so such growth may be false. The precursor's carbon has no sink in the model's main runs, so any that stays shuts the face, and limits the growth by assumption. A lack of deposition by the precursor alone, or a window's upper end, is therefore no sign that it's stable. In the other limit, if its carbon can also become graphite with no barrier, which may be too easy, the precursor alone first goes on depositing at 525 °C in rev-vdW-DF2. Only bare C atoms and chains become graphite, so any other fragments can jam the face, and delay that by over 100 K.", "rev-vdW-DF2": 798.0, "r²SCAN+rVV10": 798.0, "optB88-vdW": 773.0}, {"member": "HfCpCl3", "note": "On a nitride the model has only some of the states through which a real cycle may run, and the metal has to lose its halogens and organic ligands before it joins the film. That can decide the outcome, so a lack of growth may be false. Any metal from the precursor by itself grows at this compound face's rates, though it would soon cover the face, so such growth may be false. The precursor's carbon has no sink in the model's main runs, so any that stays shuts the face, and limits the growth by assumption. A lack of deposition by the precursor alone, or a window's upper end, is therefore no sign that it's stable. In the other limit, if its carbon can also become graphite with no barrier, which may be too easy, the precursor alone first goes on depositing at 575 °C in rev-vdW-DF2. Only bare C atoms and chains become graphite, so any other fragments can jam the face, and delay that by over 100 K.", "rev-vdW-DF2": 848.0, "r²SCAN+rVV10": 823.0, "optB88-vdW": 798.0, "RPBE": 798.0}], "agreement": {"margin": 25.0, "all methods but RPBE": {"on_each_member's_sign": {"agree": 6, "disagree": 0}, "on_each_pair's_order": {"agree": 10, "disagree": 0, "too_close_to_tell": 5}}, "all methods": {"on_each_member's_sign": {"agree": 6, "disagree": 0}, "on_each_pair's_order": {"agree": 10, "disagree": 0, "too_close_to_tell": 5}}, "r²SCAN+rVV10 against rev-vdW-DF2": {"on_each_member's_sign": {"agree": 6, "disagree": 0}, "on_each_pair's_order": {"agree": 10, "disagree": 0, "too_close_to_tell": 5}, "mean_difference": 16.7, "mean_absolute_difference_as_percent_of_the_mean_size": 3.4, "mean_absolute_difference_in_changes_between_members_as_percent_of_their_mean_size": 29.3}, "optB88-vdW against rev-vdW-DF2": {"on_each_member's_sign": {"agree": 6, "disagree": 0}, "on_each_pair's_order": {"agree": 10, "disagree": 0, "too_close_to_tell": 5}, "mean_difference": -20.8, "mean_absolute_difference_as_percent_of_the_mean_size": 2.8, "mean_absolute_difference_in_changes_between_members_as_percent_of_their_mean_size": 17.3}}}, {"quantity": "the width of the film's window of self-limited growth up to 400 °C, in K (25 for each temperature in it)", "methods_and_checks": ["Our own mean-field simulations of thermal ALD on one face of the film, every 25 °C from 50 to 650 °C, with rate constants from plane-wave DFT: rev-vdW-DF2's structures and vibrations, and each functional's single points. Doses are 10 Pa of the precursor for 2 s and 100 Pa of each co-reactant for 10 s. optB88-vdW is close kin to rev-vdW-DF2, and RPBE has no dispersion, which can give a molecule a false barrier to landing. The model has only the film's own surface and buries free carbon only where a quantity says so, so it can miss the decomposition that ends a real window. It assumes that by-products never return, so that an uphill cycle can run, that a dose of Si or B limits itself, and that just one layer of a compound film can react in a cycle, and mixes freely. It also assumes that H and a co-reactant's own species don't crowd the precursor's, though in DFT's layers they do. Many windows rest on that, so a note gives rev-vdW-DF2's value with shared crowding where it differs. Each cycle has its own list of steps, whose choice can change a carbon-bearing precursor's growth hundreds of times, and decide whether there is any. A full layer can jam, since a step's products need their whole size in it, which can give a false lack of growth. Growth can be very sensitive to those sizes: making one residue 7% smaller cut one cycle's a hundredfold, and giving fragments that differ only in H their own sizes, in place of one, moved some onsets by over 200 K, in several functionals alike. Growth counts as the film's where it's near its composition, the precursor doesn't go on depositing with its residues, and no one foreign solid stays favoured, with over one atom a nm² of its foreign elements on the face, through all the doses (in unlimited growth, the precursor's) of the last cycle, or of most of the last ones where they swing. One usually is after some dose, so a real film may be impure. Growth doesn't count as self-limited where a longer dose of the precursor, or of a co-reactant with Al or Zn, was found to raise the deposit steeply, to several layers. All four functionals put every checked deposition from a halide, a carbonyl or RuO4 too far uphill, by about half of its enthalpy's mean size, so a lack of growth, or etching, may be false even where they agree. This model missed our pass mark against published processes (70% of each outcome right, and temperatures within 50 K, better than guessing their median and 75% in order). So did an earlier version, whose cases guided its changes. It ran at its own doses, on flat faces, and is fitted to no case, but wasn't built blind to any. Growth counted, self-limited or not, at any temperature that the paper tried, unless one foreign solid stayed favoured. The figures are rev-vdW-DF2's. Its new cases are too few for a pass. Of 6 processes that grew the metal, it grew it in 3, but all of those are just old cases with one more dose. In 6 that grew an oxide or a nitride, it grew no metal, but nothing else either. For 7 precursors, its temperatures of decomposition were a mean 219 K from the published ones (42% of the absolute temperature; +162 K with its sign), or 120 K (23%; +40 K) if their carbon can become graphite, against 85 K for guessing their median. Many of the published ones are only upper bounds, and one is disputed. On the old cases, which are no test of the changes, it grew the metal in 19 of the 24 that did (RPBE in 4, and rev-vdW-DF2 in 2 if every adsorbate crowds every other), and wrongly in 3 of the 11 that didn't. It was off by 78 K (16%; +58 K) in 18 lowest reported temperatures of growth, against 47 K for guessing, and by 267 K (50%; +255 K) in 8 of decomposition, or 126 K (24%; +37 K) with graphite, against 86 K. Temperatures outside 50 to 650 °C count as those ends, and without graphite 9 of the 15 precursors didn't decompose below 650 °C. Most of the processes that grew the metal burn the ligands of Ru, Rh or Ir, and none confirms the model's growth from a chloride, or of a silicide or an aluminide. The model also missed our pass mark on published processes for Co, Cu, Ni, Pt, W and four nitrides, with no silicide or aluminide among them. They were listed beforehand, but the model was then changed after runs on closely related cycles, and a few weren't calculated. In rev-vdW-DF2 it grew the metal in 13 of 15 that did (7 if every adsorbate crowds every other, and 4 in RPBE), though two of those were only a Cu precursor's own decomposition. The count stayed at 13 until more of nitrogen's steps were added, which made it 14, but that came after these results had been seen, so the gain is no test. It grew the metal in just 2 of 12 more that had been set aside as poorer tests. It grew a conducting nitride in 2 of 10 that did, and only from 450 °C. Of 28 that gave an oxide, another nitride or nothing, it wrongly grew the conductor in 11 (4 with that crowding), and nothing in 14. With O₂ or O₃ as the only co-reactant, all 12 processes of Co, Cu, Ni and W really gave oxides, but it gave the metal in 7. It was off by a mean 122 K (23% of the absolute temperature; +89 K with its sign) in 11 lowest reported temperatures of growth, most of all on the nitrides, against 79 K for guessing their median. In 11 temperatures of decomposition, many only bounds and none on Cu or Ni, it was off by 264 K (51%; +264 K), or 135 K (26%; +84 K) with graphite, against 66 K. Those figures count as 650 °C the 2 that didn't grow below that, and the 7 that didn't decompose (1 with graphite)."], "members": [{"member": "Hf(CH3)2Cp2", "note": "On a nitride the model has only some of the states through which a real cycle may run, and the metal has to lose its halogens and organic ligands before it joins the film. That can decide the outcome, so a lack of growth may be false. In rev-vdW-DF2 a deposit of another composition grows at 525 to 650 °C, which doesn't count as the film. At 525 °C the solids gain 1.3 N for each Hf. Any metal from the precursor by itself grows at this compound face's rates, though it would soon cover the face, so such growth may be false. The precursor's carbon has no sink in the model's main runs, so any that stays shuts the face, and limits the growth by assumption. A lack of deposition by the precursor alone, or a window's upper end, is therefore no sign that it's stable. In the other limit, if its carbon can also become graphite with no barrier, which may be too easy, the precursor alone first goes on depositing at 550 °C in rev-vdW-DF2. Only bare C atoms and chains become graphite, so any other fragments can jam the face, and delay that by over 100 K. Near or below the simulated amounts of NH2*, DFT's layers rebuild the face or react, so their saturation is unsure, and a real face may go on reacting.", "rev-vdW-DF2": 0.0, "r²SCAN+rVV10": 0.0, "optB88-vdW": 0.0, "RPBE": 0.0}, {"member": "Hf(CH3O)(MeCp)2(CH3)", "note": "On a nitride the model has only some of the states through which a real cycle may run, and the metal has to lose its halogens and organic ligands before it joins the film. That can decide the outcome, so a lack of growth may be false. In rev-vdW-DF2 a deposit of another composition grows at 325 to 650 °C, which doesn't count as the film. At 325 °C the solids gain 1.3 N for each Hf. Any metal from the precursor by itself grows at this compound face's rates, though it would soon cover the face, so such growth may be false. As the precursor lands, a ligand already lets go of much of its hold on the metal, so its binding includes that, and its first barriers aren't those of the whole molecule. Whether a search finds such a form is partly chance, and can make similar precursors' binding differ by over 2 eV. The precursor's carbon has no sink in the model's main runs, so any that stays shuts the face, and limits the growth by assumption. A lack of deposition by the precursor alone, or a window's upper end, is therefore no sign that it's stable. In the other limit, if its carbon can also become graphite with no barrier, which may be too easy, the precursor alone first goes on depositing at 325 °C in rev-vdW-DF2. Only bare C atoms and chains become graphite, so any other fragments can jam the face, and delay that by over 100 K. Near or below the simulated amounts of NH2*, DFT's layers rebuild the face or react, so their saturation is unsure, and a real face may go on reacting.", "rev-vdW-DF2": 0.0, "r²SCAN+rVV10": 0.0, "optB88-vdW": 0.0, "RPBE": 0.0}, {"member": "Hf(N(CH3)2)3Cp", "note": "On a nitride the model has only some of the states through which a real cycle may run, and the metal has to lose its halogens and organic ligands before it joins the film. That can decide the outcome, so a lack of growth may be false. In rev-vdW-DF2 a deposit of another composition grows at 375 to 650 °C, which doesn't count as the film. At 375 °C the solids gain 1.3 N for each Hf. What the precursor deposits by itself may be the film, or a solid that would soon cover the face, though it grows at this face's rates. The precursor's carbon has no sink in the model's main runs, so any that stays shuts the face, and limits the growth by assumption. A lack of deposition by the precursor alone, or a window's upper end, is therefore no sign that it's stable. In the other limit, if its carbon can also become graphite with no barrier, which may be too easy, the precursor alone first goes on depositing at 500 °C in rev-vdW-DF2. Only bare C atoms and chains become graphite, so any other fragments can jam the face, and delay that by over 100 K. Near or below the simulated amounts of NH2*, DFT's layers rebuild the face or react, so their saturation is unsure, and a real face may go on reacting.", "rev-vdW-DF2": 0.0, "r²SCAN+rVV10": 0.0, "optB88-vdW": 0.0, "RPBE": 0.0}, {"member": "Hf(N(CH3)2)4", "note": "On a nitride the model has only some of the states through which a real cycle may run, and the metal has to lose its halogens and organic ligands before it joins the film. That can decide the outcome, so a lack of growth may be false. In rev-vdW-DF2 a deposit of another composition grows at 225 to 650 °C, which doesn't count as the film. At 225 °C the solids gain 1.3 N for each Hf. What the precursor deposits by itself may be the film, or a solid that would soon cover the face, though it grows at this face's rates. The precursor's carbon has no sink in the model's main runs, so any that stays shuts the face, and limits the growth by assumption. A lack of deposition by the precursor alone, or a window's upper end, is therefore no sign that it's stable. In the other limit, if its carbon can also become graphite with no barrier, which may be too easy, the precursor alone first goes on depositing at 350 °C in rev-vdW-DF2. Only bare C atoms and chains become graphite, so any other fragments can jam the face, and delay that by over 100 K. Near or below the simulated amounts of NH2*, DFT's layers rebuild the face or react, so their saturation is unsure, and a real face may go on reacting.", "rev-vdW-DF2": 0.0, "r²SCAN+rVV10": 0.0, "optB88-vdW": 0.0, "RPBE": 0.0}, {"member": "HfBr4", "note": "On a nitride the model has only some of the states through which a real cycle may run, and the metal has to lose its halogens and organic ligands before it joins the film. That can decide the outcome, so a lack of growth may be false. In rev-vdW-DF2 a deposit of another composition grows at 425 to 475 and 575 to 650 °C, which doesn't count as the film. At 425 °C the solids gain 1.3 N for each Hf. Near or below the simulated amounts of NH2*, DFT's layers rebuild the face or react, so their saturation is unsure, and a real face may go on reacting.", "rev-vdW-DF2": 0.0, "r²SCAN+rVV10": 0.0, "optB88-vdW": 0.0, "RPBE": 0.0}, {"member": "HfCl4", "note": "On a nitride the model has only some of the states through which a real cycle may run, and the metal has to lose its halogens and organic ligands before it joins the film. That can decide the outcome, so a lack of growth may be false. In rev-vdW-DF2 a deposit of another composition grows at 450 to 650 °C, which doesn't count as the film. At 450 °C the solids gain 1.3 N for each Hf. Near or below the simulated amounts of NH2*, DFT's layers rebuild the face or react, so their saturation is unsure, and a real face may go on reacting.", "rev-vdW-DF2": 0.0, "r²SCAN+rVV10": 0.0, "optB88-vdW": 0.0, "RPBE": 0.0}, {"member": "HfCp2Cl2", "note": "On a nitride the model has only some of the states through which a real cycle may run, and the metal has to lose its halogens and organic ligands before it joins the film. That can decide the outcome, so a lack of growth may be false. In rev-vdW-DF2 a deposit of another composition grows at 425 to 650 °C, which doesn't count as the film. At 425 °C the solids gain 1.3 N for each Hf. Any metal from the precursor by itself grows at this compound face's rates, though it would soon cover the face, so such growth may be false. The precursor's carbon has no sink in the model's main runs, so any that stays shuts the face, and limits the growth by assumption. A lack of deposition by the precursor alone, or a window's upper end, is therefore no sign that it's stable. In the other limit, if its carbon can also become graphite with no barrier, which may be too easy, the precursor alone first goes on depositing at 525 °C in rev-vdW-DF2. Only bare C atoms and chains become graphite, so any other fragments can jam the face, and delay that by over 100 K. Near or below the simulated amounts of NH2*, DFT's layers rebuild the face or react, so their saturation is unsure, and a real face may go on reacting.", "rev-vdW-DF2": 0.0, "r²SCAN+rVV10": 0.0, "optB88-vdW": 0.0, "RPBE": 0.0}, {"member": "HfCpCl3", "note": "On a nitride the model has only some of the states through which a real cycle may run, and the metal has to lose its halogens and organic ligands before it joins the film. That can decide the outcome, so a lack of growth may be false. In rev-vdW-DF2 a deposit of another composition grows at 425 to 650 °C, which doesn't count as the film. At 425 °C the solids gain 1.3 N for each Hf. Any metal from the precursor by itself grows at this compound face's rates, though it would soon cover the face, so such growth may be false. The precursor's carbon has no sink in the model's main runs, so any that stays shuts the face, and limits the growth by assumption. A lack of deposition by the precursor alone, or a window's upper end, is therefore no sign that it's stable. In the other limit, if its carbon can also become graphite with no barrier, which may be too easy, the precursor alone first goes on depositing at 575 °C in rev-vdW-DF2. Only bare C atoms and chains become graphite, so any other fragments can jam the face, and delay that by over 100 K. Near or below the simulated amounts of NH2*, DFT's layers rebuild the face or react, so their saturation is unsure, and a real face may go on reacting.", "rev-vdW-DF2": 0.0, "r²SCAN+rVV10": 0.0, "optB88-vdW": 0.0, "RPBE": 0.0}, {"member": "HfF4", "note": "On a nitride the model has only some of the states through which a real cycle may run, and the metal has to lose its halogens and organic ligands before it joins the film. That can decide the outcome, so a lack of growth may be false. In rev-vdW-DF2 a deposit of another composition grows at 625 to 650 °C, which doesn't count as the film. At 625 °C the solids gain 1.3 N for each Hf. In rev-vdW-DF2 HfF4's dose is over 10,000 times its vapour pressure at 50 to 225 °C, so it would probably just condense there. The model doesn't let it, so any growth there may be false. Near or below the simulated amounts of NH2*, DFT's layers rebuild the face or react, so their saturation is unsure, and a real face may go on reacting.", "rev-vdW-DF2": 0.0, "r²SCAN+rVV10": 0.0, "optB88-vdW": 0.0, "RPBE": 0.0}, {"member": "HfI4", "note": "On a nitride the model has only some of the states through which a real cycle may run, and the metal has to lose its halogens and organic ligands before it joins the film. That can decide the outcome, so a lack of growth may be false. In rev-vdW-DF2 a deposit of another composition grows at 525 to 650 °C, which doesn't count as the film. At 525 °C the solids gain 1.3 N for each Hf. Near or below the simulated amounts of NH2*, DFT's layers rebuild the face or react, so their saturation is unsure, and a real face may go on reacting.", "rev-vdW-DF2": 0.0, "r²SCAN+rVV10": 0.0, "optB88-vdW": 0.0, "RPBE": 0.0}], "agreement": {"margin": 25.0, "all methods but RPBE": {"on_each_member's_sign": {"agree": 0, "disagree": 0, "too_close_to_tell": 10}, "on_each_pair's_order": {"agree": 0, "disagree": 0, "too_close_to_tell": 45}}, "all methods": {"on_each_member's_sign": {"agree": 0, "disagree": 0, "too_close_to_tell": 10}, "on_each_pair's_order": {"agree": 0, "disagree": 0, "too_close_to_tell": 45}}, "r²SCAN+rVV10 against rev-vdW-DF2": {"on_each_member's_sign": {"agree": 0, "disagree": 0, "too_close_to_tell": 10}, "on_each_pair's_order": {"agree": 0, "disagree": 0, "too_close_to_tell": 45}, "mean_difference": 0.0, "mean_absolute_difference_as_percent_of_the_mean_size": null, "mean_absolute_difference_in_changes_between_members_as_percent_of_their_mean_size": null}, "optB88-vdW against rev-vdW-DF2": {"on_each_member's_sign": {"agree": 0, "disagree": 0, "too_close_to_tell": 10}, "on_each_pair's_order": {"agree": 0, "disagree": 0, "too_close_to_tell": 45}, "mean_difference": 0.0, "mean_absolute_difference_as_percent_of_the_mean_size": null, "mean_absolute_difference_in_changes_between_members_as_percent_of_their_mean_size": null}, "RPBE against rev-vdW-DF2": {"on_each_member's_sign": {"agree": 0, "disagree": 0, "too_close_to_tell": 10}, "on_each_pair's_order": {"agree": 0, "disagree": 0, "too_close_to_tell": 45}, "mean_difference": 0.0, "mean_absolute_difference_as_percent_of_the_mean_size": null, "mean_absolute_difference_in_changes_between_members_as_percent_of_their_mean_size": null}}}]}